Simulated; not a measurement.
{"material": "amorphous Si₅₆Ta₄₄ oxide", "family": "silicate, aluminate and oxynitride glasses", "design": {"Al": 0, "Mg": 0, "Sr": 0, "La": 0, "Y": 0, "Sc": 0, "Ta": 44, "Ti": 0, "nitrogen": 0}, "nominal_atomic_percent": {"Si": 17.39, "Ta": 13.66, "O": 68.94}, "method": "One small cell of this glass, which a learned potential quenched from the melt. r²SCAN in the DFT code relaxed the atoms without spin, in a cell whose volume the potential had set, and HSE06 was run on the result. A gap lies between a cell's highest filled and lowest empty levels at Γ, so tail and defect states count. The formation energy is from the elements' crystals and O₂ and N₂ molecules, with no correction. The quench is many orders of magnitude faster than any real melt's, and the glass has no hydrogen or pores, so a deposited film may be denser or lighter. This composition may crystallise or unmix when it is really melted.", "check_against_measurements": "None of these values has been checked against measurements.", "atoms_in_the_cell": {"O": 58, "Si": 14, "Ta": 12}, "shows_crystalline_order": false, "formation_energy_ev_per_atom": -2.903, "r2scan_gap_ev": 3.958, "hse06_gap_ev": 5.043, "relaxation": {"converged": true, "steps": 10, "energy_change_ev": -0.346, "largest_force_left_ev_per_angstrom": 0.036}, "structure_from_the_learned_potential": {"cubic_cell_side_angstrom": 11.004, "positions_angstrom": {"O": [[4.328, 3.142, 7.969], [1.479, 4.924, 7.134], [3.029, 7.499, 8.623], [5.486, 7.859, 9.997], [4.079, 9.688, 9.641], [6.819, 3.79, 8.502], [8.533, 2.94, 6.615], [8.334, 8.069, 0.968], [3.148, 1.164, 2.834], [2.378, 7.679, 5.653], [3.661, 3.861, 5.143], [4.813, 3.209, 2.604], [1.96, 2.092, 6.839], [5.617, 1.844, 9.816], [0.303, 7.322, 7.687], [3.022, 7.402, 0.159], [10.398, 9.319, 5.345], [7.169, 10.109, 2.213], [8.386, 7.743, 4.93], [9.432, 10.387, 0.564], [1.357, 10.84, 1.313], [5.407, 5.597, 3.595], [1.868, 6.168, 2.242], [8.993, 5.591, 0.489], [6.315, 9.327, 5.039], [2.02, 4.825, 0.019], [9.867, 1.147, 2.257], [6.311, 9.266, 7.907], [10.516, 2.047, 4.527], [8.742, 8.204, 7.503], [1.187, 10.941, 4.389], [7.991, 2.424, 3.836], [4.11, 9.793, 3.237], [9.765, 7.453, 9.803], [7.557, 1.942, 0.586], [10.887, 7.396, 1.12], [1.625, 8.671, 2.727], [0.076, 0.689, 9.776], [9.524, 3.645, 2.284], [1.97, 2.747, 9.405], [6.264, 6.618, 6.261], [5.248, 0.926, 1.294], [10.99, 0.412, 7.114], [5.859, 0.986, 4.441], [10.519, 3.111, 8.136], [9.196, 5.706, 7.918], [10.741, 7.14, 3.743], [8.545, 0.408, 5.496], [3.917, 5.601, 6.898], [6.315, 3.73, 5.565], [4.247, 5.437, 1.264], [6.545, 10.522, 10.377], [6.702, 4.554, 1.447], [8.921, 3.501, 10.056], [0.588, 2.55, 0.632], [9.476, 9.312, 3.002], [3.248, 2.566, 0.63], [6.269, 1.516, 7.22]], "Si": [[9.493, 7.104, 0.339], [4.101, 1.98, 1.85], [5.77, 2.547, 8.379], [9.732, 8.313, 4.275], [0.763, 7.335, 2.484], [9.797, 7.21, 8.225], [9.505, 2.345, 3.29], [2.779, 5.964, 0.911], [5.739, 9.432, 9.434], [1.931, 3.198, 10.964], [6.319, 1.033, 0.026], [8.596, 9.512, 1.65], [3.831, 8.055, 9.907], [5.287, 4.705, 2.228]], "Ta": [[5.853, 10.373, 3.574], [7.164, 8.23, 6.418], [5.196, 5.15, 5.43], [2.084, 6.798, 7.138], [8.327, 3.822, 0.833], [0.703, 1.777, 8.309], [8.733, 3.931, 8.201], [10.873, 0.701, 0.674], [2.93, 3.717, 6.844], [7.264, 1.917, 5.575], [2.266, 10.433, 2.992], [10.473, 0.227, 5.374]]}}, "structure_relaxed_by_dft": {"cubic_cell_side_angstrom": 11.004, "positions_angstrom": {"O": [[4.35, 3.323, 8.011], [1.538, 4.846, 6.866], [3.101, 7.443, 8.565], [5.498, 7.867, 9.99], [4.066, 9.675, 9.59], [6.899, 3.709, 8.616], [8.542, 2.79, 6.733], [8.328, 8.059, 0.933], [3.111, 1.211, 2.819], [2.33, 7.647, 5.622], [3.814, 3.758, 5.095], [4.867, 3.204, 2.572], [2.086, 1.996, 6.914], [5.497, 1.812, 9.78], [0.301, 7.201, 7.633], [3.03, 7.423, 0.127], [10.403, 9.366, 5.323], [7.144, 10.066, 2.235], [8.376, 7.804, 4.939], [9.417, 10.394, 0.586], [1.316, 10.886, 1.354], [5.411, 5.581, 3.587], [1.92, 6.263, 2.287], [8.958, 5.574, 0.392], [6.246, 9.285, 5.052], [1.959, 4.889, 0.069], [9.826, 1.212, 2.243], [6.324, 9.258, 7.915], [10.462, 2.037, 4.532], [8.728, 8.09, 7.527], [1.231, 0.014, 4.449], [7.98, 2.488, 3.894], [4.071, 9.809, 3.25], [9.831, 7.473, 9.803], [7.43, 2.009, 0.558], [10.854, 7.324, 1.164], [1.508, 8.758, 2.759], [0.151, 0.713, 9.789], [9.469, 3.686, 2.273], [1.932, 2.832, 9.437], [6.304, 6.632, 6.299], [5.162, 0.904, 1.247], [10.94, 0.444, 7.123], [5.889, 0.944, 4.425], [10.617, 3.132, 8.062], [9.183, 5.62, 8.027], [10.736, 7.136, 3.784], [8.513, 0.381, 5.51], [3.916, 5.607, 6.761], [6.412, 3.792, 5.653], [4.231, 5.44, 1.264], [6.515, 10.537, 10.369], [6.704, 4.605, 1.415], [9.088, 3.325, 10.104], [0.615, 2.554, 0.686], [9.474, 9.287, 2.977], [3.261, 2.664, 0.625], [6.174, 1.578, 7.189]], "Si": [[9.489, 7.094, 0.323], [4.083, 2.007, 1.831], [5.729, 2.586, 8.388], [9.737, 8.33, 4.273], [0.743, 7.355, 2.519], [9.824, 7.131, 8.233], [9.471, 2.387, 3.292], [2.771, 6.017, 0.923], [5.725, 9.433, 9.43], [1.907, 3.26, 10.998], [6.233, 1.045, 10.998], [8.576, 9.497, 1.641], [3.843, 8.036, 9.855], [5.3, 4.712, 2.204]], "Ta": [[5.832, 10.328, 3.601], [7.175, 8.232, 6.438], [5.261, 5.155, 5.424], [2.12, 6.731, 7.08], [8.31, 3.824, 0.8], [0.771, 1.786, 8.323], [8.79, 3.83, 8.296], [10.847, 0.731, 0.675], [2.986, 3.662, 6.735], [7.287, 1.886, 5.607], [2.24, 10.486, 3.03], [10.473, 0.256, 5.391]]}}, "run_times": ["a learned potential's quench at 7 K/ps in LAMMPS, 4 melts to a run, 4 runs (396 to 403 atoms): 2,797 to 3,153 s each on 4 vCPUs (AMD EPYC).", "a learned potential's quench of 6 small cells in LAMMPS (77 atoms): 204 s on 4 vCPUs (AMD EPYC).", "r²SCAN relaxation, 6 runs (77 to 84 atoms): 29 to 90 s each on 16 vCPUs (AMD EPYC, Intel Xeon).", "r²SCAN single point, 6 runs (77 to 84 atoms): 6 to 15 s each on 16 vCPUs (Intel Xeon).", "HSE06 single point, 6 runs (77 to 84 atoms): 13 to 39 s each on 16 vCPUs (AMD EPYC, Intel Xeon)."]}